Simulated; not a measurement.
{"property": "nucleation of a metal on a surface: a small cluster, flat against heaped", "metal": "Pd", "atoms": 6, "substrate": "bare θ-TaN(0001), ending in Ta", "series": ["Pd clusters on bare θ-TaN(0001), ending in Ta, by the number of atoms", "Clusters of 6 atoms on bare θ-TaN(0001), ending in Ta, by the metal", "Clusters of 6 Pd atoms, by the substrate"], "slab": "The slab was cut from the bulk crystal, with 7 atomic layers, and Ta outermost on both sides. The lowest 3 are held at the bulk's places. Its cell has 84 atoms. θ-TaN has the structure of WC, and isn't the usual hexagonal phase, ε. Barrier films are mostly cubic or amorphous.", "method": "Plane-wave PAW DFT, with a dipole correction, a 3×3 k-mesh and 0.15 eV of Gaussian smearing, from which the energies are extrapolated to none. PBEsol (cutoff 510 eV) chose the structures. r²SCAN+rVV10 (510 eV) and RPBE (510 eV) relaxed those again wherever they give a value, with no wider search. All are on r²SCAN+rVV10's lattice. In the DFT code each final energy had a search for lower electronic states with collinear spins, which doesn't try every magnetic order. There is no spin–orbit, zero-point or thermal term, and no vibrations were calculated. The free atom is in each method's lowest state, which needn't be the real atom's.", "search": "The learned potentials PET-MAD-S v1.6.0 and PET-OMat-S v1.0.0 (with D3) and a third one relaxed 506 random, grown and altered starts, and any that split or came within 4.3 Å of its periodic image was dropped. PBEsol at 450 eV on a 2×2 k-mesh shifted off Γ began to relax 21 of their low structures, and went on with 7, of which 3 had the full settings. A potential also chose some of the relaxations' steps, but every structure here ends on DFT's own forces (at most 0.06 eV/Å, or 0.08 in the other relaxed methods).", "definitions": "A cluster is heaped if an atom sits on top of others, or stands over 1.2 Å above one and clearly further from the slab, so an upright one counts. Any other is called flat, and can be tilted, puckered or even three-dimensional. Either may be a saddle. One under which a bond of the slab has parted counts apart, as reacted. Reactions, alloying and defects weren't searched for. But for their difference, the energies are of the lower of flat and heaped, and a positive binding is a gain.", "known_errors": "This method missed our own marks against measurements. In r²SCAN+rVV10, dimers' binding on metals had a median error of 47% (0.09 eV; always guessing the measured median gives 34%), too strong in 6 of 14, with the right sign in 10 of 11 changes over 0.1 eV. Lone atoms' binding, nearly all on metals, had a median error of 26% (0.53 eV; always guessing the measured median gives 15%), too strong in 21 of 26, with the right sign in 48 of 62 changes over 0.1 eV. Whether the flat cluster of six is the lower gave the observed wetting in 50 of 59 pairs, and wrongly said 'wets' in 9 and 'does not wet' in 0, while guessing that metals alone are wetted gets 50. No nitride, silica or passivated face was among these. A search of twice the effort from another seed, on 25 random pairs of this sort, ended over 0.1 eV lower for 8 of 129 structures and as much higher for 1 (by at most 1.2 eV, or 11% of that one's binding against free atoms). It found 6 forms that the first hadn't, and missed 3. With a denser mesh (and a metal one layer thicker) or a wider sheet, the binding per atom of 12 clusters of four against free atoms moved by at most 0.09 eV (2%). Heaped less flat moved by at most 0.11 eV (10% of its mean size), but for one case whose new search missed the lowest heap, by 2.0 eV.", "doubts": ["Bulk Pd is magnetic in r²SCAN+rVV10 and RPBE, which the real metal isn't.", "Some of these results are doubtful; see the notes after them."], "energies_eV": {"heaped less flat, for the whole cluster (positive if flat is lower)": {"PBEsol": 2.44, "r²SCAN+rVV10": 2.5, "RPBE": 2.14}, "binding per atom, against lone adatoms": {"PBEsol": 0.06, "r²SCAN+rVV10": 0.06, "RPBE": -0.09}, "binding of the last atom, against a lone adatom": {"PBEsol": 0.11, "r²SCAN+rVV10": 0.01, "RPBE": -0.33}, "energy per atom over the bulk metal": {"PBEsol": -1.04, "r²SCAN+rVV10": -1.01, "RPBE": -1.16}, "binding per atom, against free atoms": {"PBEsol": 5.48, "r²SCAN+rVV10": 5.45, "RPBE": 4.25}, "binding against two clusters, of 4 and 2 atoms": {"PBEsol": 0.19, "r²SCAN+rVV10": 0.13, "RPBE": -0.29}, "binding against two clusters, of 3 and 3 atoms": {"PBEsol": 0.15, "r²SCAN+rVV10": 0.11, "RPBE": -0.33}}, "agreement_on_the_sign": {"heaped less flat, for the whole cluster (positive if flat is lower)": "all 3 methods agree", "binding per atom, against lone adatoms": "the methods disagree"}, "structures_in_PBEsol": {"surface_cell_ang": [[10.15, 0.0], [-5.07, 8.79]], "flat": {"shape": "planar", "raised_atoms": 0, "distances_between_neighbours_ang": [2.86, 2.86, 2.86, 2.86, 2.86, 2.86, 2.91, 2.91, 2.92], "each_atom's_nearest_in_the_slab_ang": ["Ta 2.63, Ta 2.66, Ta 2.66", "Ta 2.58, Ta 2.58, Ta 2.67", "Ta 2.58, Ta 2.58, Ta 2.66", "Ta 2.63, Ta 2.66, Ta 2.66", "Ta 2.63, Ta 2.66, Ta 2.66", "Ta 2.58, Ta 2.58, Ta 2.66"], "heights_over_the_clean_slab's_highest_atom_but_H_ang": [2.04, 1.98, 1.98, 2.04, 2.04, 1.98], "largest_move_of_a_slab_atom_but_H_ang": 0.04, "bader_charge_e": -3.59, "atoms'_Hirshfeld_moments_muB": [0.0, 0.0, 0.0, 0.0, 0.0, 0.0], "moment_of_the_cell_muB": 0.0, "work_function_eV": 3.98, "binding_within_the_cluster_lifted_off_and_frozen_eV": 8.98, "binding_of_that_frozen_cluster_to_the_slab_eV": 23.89, "distance_to_its_periodic_image_ang": 5.2, "atoms_from_its_middle_ang": ["Pd 0.84 1.45 0.03", "Pd -1.65 -2.86 -0.03", "Pd -1.65 2.86 -0.03", "Pd -1.68 0.00 0.03", "Pd 0.84 -1.46 0.03", "Pd 3.30 0.00 -0.03"], "nearest_slab_atoms_ang": ["Ta 0.02 2.97 -2.00", "Ta -2.58 -1.47 -2.00", "Ta 2.56 1.50 -2.00", "Ta 0.02 -2.97 -2.00", "Ta 2.56 -1.50 -2.00", "Ta -2.58 1.47 -2.00", "Ta 0.00 0.00 -1.99", "Ta -2.55 4.41 -2.00", "Ta 5.10 0.00 -2.00", "Ta -2.55 -4.41 -2.00"]}, "heaped": {"shape": "three-dimensional", "raised_atoms": 1, "distances_between_neighbours_ang": [2.57, 2.62, 2.62, 2.84, 2.85, 2.87, 2.88, 2.88, 3.0, 3.01], "each_atom's_nearest_in_the_slab_ang": ["Ta 2.59, Ta 2.60, Ta 2.69", "Ta 2.63, Ta 2.63, Ta 2.66", "Ta 2.61, Ta 2.63, Ta 2.64", "Ta 2.60, Ta 2.63, Ta 2.65", "Ta 2.59, Ta 2.59, Ta 2.69", "Ta 3.95"], "heights_over_the_clean_slab's_highest_atom_but_H_ang": [1.99, 2.01, 2.01, 2.01, 1.99, 3.97], "largest_move_of_a_slab_atom_but_H_ang": 0.05, "bader_charge_e": -3.09, "atoms'_Hirshfeld_moments_muB": [0.0, 0.0, 0.0, 0.0, 0.0, 0.0], "moment_of_the_cell_muB": 0.0, "work_function_eV": 4.39, "binding_within_the_cluster_lifted_off_and_frozen_eV": 10.88, "binding_of_that_frozen_cluster_to_the_slab_eV": 19.56, "distance_to_its_periodic_image_ang": 5.2, "atoms_from_its_middle_ang": ["Pd -1.08 -2.85 -0.34", "Pd -1.20 0.00 -0.32", "Pd 1.44 1.44 -0.32", "Pd 1.44 -1.43 -0.32", "Pd -1.07 2.84 -0.34", "Pd 0.46 0.01 1.64"], "nearest_slab_atoms_ang": ["Ta 0.60 2.95 -2.31", "Ta 0.60 -2.96 -2.31", "Ta -2.01 1.47 -2.33", "Ta -2.01 -1.47 -2.33", "Ta 0.57 0.00 -2.31", "Ta 3.15 1.47 -2.32", "Ta 3.15 -1.47 -2.32", "Ta -1.97 -4.44 -2.31", "Ta -1.97 4.44 -2.31"]}}, "lone_adatom": {"binding_against_the_free_atom_eV": {"PBEsol": 5.42, "r²SCAN+rVV10": 5.38, "RPBE": 4.34}, "in_PBEsol": {"each_atom's_nearest_in_the_slab_ang": ["Ta 2.59, Ta 2.59, Ta 2.59"], "heights_over_the_clean_slab's_highest_atom_but_H_ang": [1.95], "largest_move_of_a_slab_atom_but_H_ang": 0.04, "bader_charge_e": -0.7, "atoms'_Hirshfeld_moments_muB": [0.0], "moment_of_the_cell_muB": 0.0, "work_function_eV": 4.7}}, "free_atom's_unpaired_electrons": {"PBEsol": 0.0, "r²SCAN+rVV10": 0.0, "RPBE": 0.0}, "bulk_metal_cohesive_energy_eV": {"PBEsol": 4.44, "r²SCAN+rVV10": 4.44, "RPBE": 3.09}, "clean_slab_in_PBEsol": {"work_function_eV": 5.13}, "other_runs": "Those of the lone adatom, the clean slab and the other references are in this pair's record of two atoms, and each smaller cluster's in its own.", "notes_on_the_results": {"doubts": ["With 4, 5 and 6 Pd a learned potential gave a lower structure that came too near its periodic image, such as an endless chain, so a larger cell may hold a lower and longer shape.", "The program questioned the state or energy of the lone adatom in r²SCAN+rVV10 (unconfirmed_state), the flat cluster in r²SCAN+rVV10 (unconfirmed_state), the heaped cluster in r²SCAN+rVV10 (unconfirmed_state) and the clean slab in r²SCAN+rVV10 (lower_energy_magnetic_state, unconfirmed_state).", "The clean slab is magnetic in r²SCAN+rVV10, which may be an artefact, and the energies there include whatever of that magnetism the metal quenches."]}, "run_times": ["relaxations with a learned potential, and not DFT, 5 runs (90 atoms): 1 to 18 s each on one shared H100.", "search for a cluster's structures on the learned potential PET-MAD-S v1.6.0 (90 atoms): 294 s on 8 vCPUs (Intel Xeon).", "search for a cluster's structures on the learned potential PET-OMat-S v1.0.0 (90 atoms): 364 s on 8 vCPUs (AMD EPYC).", "PBEsol points of a first look at a cluster, in the DFT code, 10 runs (90 atoms): 114 to 335 s each on 8 vCPUs (AMD EPYC, AMD EPYC 9755, Intel Xeon).", "PBEsol points of a first look at a cluster (first steps chosen on PET-MAD-S v1.6.0, corrected to them), in the DFT code, 8 runs (90 atoms): 97 to 499 s each on 8 vCPUs (AMD EPYC, AMD EPYC 9755, Intel Xeon).", "PBEsol points of a first look at a cluster (first steps chosen on PET-OMat-S v1.0.0, corrected to them), in the DFT code, 3 runs (90 atoms): 106 to 298 s each on 8 vCPUs (AMD EPYC, Intel Xeon).", "PBEsol points that relax a cluster, with the search for lower states (first steps chosen on PET-MAD-S v1.6.0, corrected to them), in the DFT code, 2 runs (90 atoms): 723 to 1,230 s each on 16 vCPUs (AMD EPYC, AMD EPYC 9755).", "PBEsol points that relax a cluster, with the search for lower states, in the DFT code (90 atoms): 954 s on 16 vCPUs (Intel Xeon).", "r²SCAN+rVV10 points that relax a cluster, with the search for lower states (first steps chosen on PET-MAD-S v1.6.0, corrected to them), in the DFT code, 2 runs (90 atoms): 4,349 to 9,552 s each on 16 vCPUs (Intel Xeon, Intel Xeon 6975P-C).", "RPBE points that relax a cluster, with the search for lower states (first steps chosen on PET-MAD-S v1.6.0, corrected to them), in the DFT code, 2 runs (90 atoms): 1,136 to 1,281 s each on 16 vCPUs (AMD EPYC, Intel Xeon).", "PBEsol single points of a cluster lifted off its slab, with the search for lower states, in the DFT code, 2 runs (6 atoms): 77 to 82 s each on 8 vCPUs (AMD EPYC 9755)."]}